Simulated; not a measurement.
{"formula": "La8Ge3Sb3", "space_group": "C2", "property": "orbital make-up of the electronic states", "method": {"name": "r²SCAN+rVV10, with Löwdin's projections of the states", "program": "our DFT code", "known_error": "In our tests on 61 crystals, our DFT code and VASP agreed within 0.05 eV on a centre and 1 point on a share nine times in ten, but another choice of orbitals often changes a share by 10 to 60% of itself, and typically moves a centre by 0.1 eV, or by 0.3 for an early metal's d and 0.7 for a metal's p."}, "notes": ["Our DFT code projects the states on free atoms' orbitals, made orthogonal by Löwdin's method, and our own script averages over energy, so counts and shares are approximate.", "A shell's centre is the mean energy of the middle 80% of its filled states, over all its element's atoms, and its marks are the means around their 10% and 90% points. Its count includes its share of the bonds, so a formally empty shell has one too.", "Energies are from the Fermi level, and states are counted down to −12 eV, or −17 for La 5d, Ge 4s, Ge 4p, Sb 5s and Sb 5p. A shell may have gaps between its marks, so its centre is a mean and needn't be a level. Weight in a distant band can pull a mark far out, and the centre too.", "Densities of states are of both spins, and are converged to about 5%, except beside narrow peaks and in dips. Those at the Fermi level are averaged over about 0.1 eV, so beside a steep edge they take in its tail.", "The rest of the states lies in shells that aren't named, such as most elements' outer s, or in no orbital, as between the atoms. Most metals' empty p shells aren't projected on, so their neighbours' counts and shares take in part of that weight.", "The d shell of La is wide enough to take in part of the neighbours' states, so its weight in the filled states and at the Fermi level can be too high.", "The f shell of La is empty in the free atom, so its count is mixed in from other states, and its weight in the filled states and at the Fermi level depends much on the projection.", "These states are calculated without spin–orbit coupling, which would split Sb 5p."], "caution": "The crystal's structure or ground state is in some doubt; see the notes after the results.", "structure": {"cell": {"a": 13.419, "b": 9.497, "c": 9.459, "beta": 134.26}, "sites": [["La", "4c", 0.0752, 0, 0.897], ["La", "4c", 0.076, 0.6286, 0.7679], ["La", "4c", 0.1697, 0.386, 0.2314], ["La", "4c", 0.185, 0.2421, 0.6268], ["Ge", "2a", 0, 0.6966, 0], ["Ge", "4c", 0.1232, 0.3138, 0.8737], ["Sb", "2b", 0, 0.933, 0.5], ["Sb", "4c", 0.2475, 0.5653, 0.6183]], "relaxed_in": "r²SCAN+rVV10", "starting_structure": "a guess, made by putting other elements into another crystal's structure, and relaxing or resizing it with learned potentials"}, "values": {"filled_shells": {"La 5d": {"electrons_per_atom": 2.1, "centre_eV": -2.08, "lower_mark_eV": null, "upper_mark_eV": -0.3}, "La 4f": {"electrons_per_atom": 0.1, "centre_eV": -1.55, "lower_mark_eV": -4.1, "upper_mark_eV": -0.3}, "Ge 4s": {"electrons_per_atom": 1.4, "centre_eV": -7.81, "lower_mark_eV": -8.0, "upper_mark_eV": -7.4}, "Ge 4p": {"electrons_per_atom": 3.0, "centre_eV": -1.59, "lower_mark_eV": -2.7, "upper_mark_eV": -1.0}, "Sb 5s": {"electrons_per_atom": 1.5, "centre_eV": -9.31, "lower_mark_eV": -9.5, "upper_mark_eV": -8.8}, "Sb 5p": {"electrons_per_atom": 3.6, "centre_eV": -2.59, "lower_mark_eV": -3.4, "upper_mark_eV": -1.4}}, "states_at_the_fermi_level_per_eV_per_atom": 0.89, "mean_states_per_eV_per_atom_in_ranges_from_the_fermi_level": {"−1.5 to 0 eV": 0.6, "−0.3 to 0 eV": 0.58, "0 to 0.3 eV": 1.03, "0 to 1.5 eV": 1.08}, "shares_at_the_fermi_level_percent": {"La 5d": 81, "La 4f": 7, "Ge 4p": 4, "Sb 5p": 3, "the rest": 5}, "states_at_the_fermi_level_per_eV_per_atom_of_its_element": {"La 5d": 1.26, "La 4f": 0.11, "Ge 4s": 0.01, "Ge 4p": 0.17, "Sb 5s": 0.009, "Sb 5p": 0.11}}, "ground_state": {"method": "r²SCAN+rVV10", "program": "our DFT code", "energy_above_hull_meV_per_atom": 9, "magnetic_order": "ferromagnetic", "kind_of_order_is_decided_in_this_method": false}, "notes_on_the_results": {"notes": ["Part of La 5d lies far down, among the s bands, which pull its lower mark down to −6.4 eV, so that isn't given as a value.", "Within 1.5 eV of the Fermi level the density of states, per eV and atom and averaged over about 0.1 eV, is highest (2.26) at the upper end of that range. Within 1.5 eV of the Fermi level it is lowest (0.019) at −0.60 eV.", "The remaining notes are on the crystal's structure and ground state.", "The magnetic order is undecided, since the lowest states are too close to rank with confidence. DFT often gives a metal weak moments that the real one lacks, so this one's may not be real."]}, "run_times": {"this_property": ["Our DFT code, r²SCAN+rVV10 single point with density of states (14 atoms, 6×6×6 k-mesh, 10×10×10 k-mesh for the density of states, spin-polarised): 16 min on 16 vCPUs (AMD EPYC)."]}}